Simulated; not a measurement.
{"material": "F-43m YNiBi(110) on Pnma Sb₂S₃(100)", "family": "junctions of semiconductors and insulators", "design": {"substrate": "Sb2S3", "film": "YNiBi", "fit": 1}, "method": "One abrupt interface between two stoichiometric slabs in vacuum, at 0 K, with the film strained to the substrate. Indices are on the axes of each space group's standard setting. Each crystal was relaxed beforehand in r²SCAN+rVV10 in VASP. The learned potential PET-MAD ranked its faces and endings, and with D3 chose the arrangement, and but for magnetic metals and some other magnets set the film's thinning and inner displacements and each slab's far face, which DFT holds as they are. r²SCAN+rVV10 in our DFT code (PAW, 480 eV, dipole correction) relaxed up to 6 Å on each side of the interface, and the same atoms of each slab alone, for up to three pairs of endings. The values are those of the pair with the highest work of separation less the cost of its two cuts, which is the potential's less what the bare slabs gain in DFT. Band edges are those of the unstrained bulk crystals in HSE06, plus any spin–orbit shift from r²SCAN in VASP, lined up by the atoms' potentials in each slab's middle, and followed to the interface along any field there.", "check_against_measurements": {"summary": "The valence offsets were compared with published measurements on 103 pairs, whatever face was measured, and the conduction offsets on 40, many of them derived from measured gaps. They were 0.91 and 0.93 eV off (root mean square). Half of the valence offsets were within 0.38 eV, but 19 missed by over 1 eV, and the worst by 3.9 eV. Sorted afterwards, those with a face that is said to be made neutral by a partly filled plane, or with a warning of a field, did no better than predicting no change, and those with a gap of over 6 eV were about 1.2 eV off. The work and the dipole are unchecked. About a fifth of the library was added after this comparison: most of its magnets, ordered alloys and semimetals, every crystal of over 24 atoms, and those with Pr, Nd or a noble gas.", "properties": {"valence offset": {"bar": "missed, with a mean error in a change of 0.92 eV, against a bar of 0.35 and 1.76 for predicting no change", "least_change_taken_as_resolved": "0.95 eV"}, "conduction offset": {"bar": "missed, with a mean error in a change of 0.70 eV, against a bar of 0.35 and 1.42 for predicting no change", "least_change_taken_as_resolved": "0.95 eV"}}}, "known_limit": "Our DFT code often warns that a k-mesh, which is shifted off Γ, lacks the crystal's symmetry. For 107 bulk crystals with that warning, the HSE06 gaps were within 0.1 eV of VASP's. Its effect on the slabs is untested.", "warnings": ["Spin–orbit coupling may close or invert YNiBi's gap, which these edges don't allow for, so they may be out by a few tenths of an eV.", "Nothing tests how far the two crystals would react in time, or whether this interface could be grown. Other faces, endings or oxygen contents can give very different values."], "caution": "Some of these results are doubtful; see the notes after them.", "substrate": {"formula": "Sb2S3", "space_group": "Pnma", "lattice_lengths_A": [11.443, 3.839, 11.22], "face": "(100)", "cells_in_the_ending": 1, "outer_planes_before_relaxing": "S, SbS at 0.8 Å, SbS at 1.9 Å, SbS at 2.8 Å", "on_the_relaxed_bare_face": "each element's outermost atom lies at a depth of 0.0 Å for S and 0.7 Å for Sb", "hse06_gap_eV": 1.78, "r2scan_rvv10_gap_without_spin_orbit_coupling_eV": 1.47, "spin_orbit_coupling_included": true, "bare_ionisation_energy_eV": 5.79, "bare_electron_affinity_eV": 4.0}, "film": {"formula": "YNiBi", "space_group": "F-43m", "lattice_lengths_A": [6.427, 6.427, 6.427], "face": "(110)", "cells_in_the_ending": 1, "outer_planes_before_relaxing": "YNiBi, YNiBi at 2.3 Å", "on_the_relaxed_bare_face": "each element's outermost atom lies at a depth of 0.0 Å for Bi, 0.2 Å for Y and 0.4 Å for Ni", "note": "The lattice lengths are the unstrained crystal's, and the bare levels the strained film's.", "hse06_gap_eV": 0.22, "r2scan_rvv10_gap_without_spin_orbit_coupling_eV": 0.3, "spin_orbit_coupling_included": true, "bare_ionisation_energy_eV": 3.67, "bare_electron_affinity_eV": 3.45}, "fit": "3 cells of YNiBi(110) on 2 of Sb₂S₃(100), with [1-1-2] along [010], in 86.1 Å² and 170 atoms; the film is strained by +0.8% and −2.5% in the plane and +0.6% along its normal", "values": {"valence_offset_eV": 1.04, "conduction_offset_eV": -0.52, "work_of_separation_J_per_m2": 1.32, "shortest_distance_across_A": 2.15, "interface_dipole_eV": -1.07, "alignment": "straddling (type I), with the lower conduction edge in YNiBi and the higher valence edge in YNiBi"}, "standard_errors": {}, "definitions": {"valence_offset_eV": "The film's valence edge less the substrate's.", "conduction_offset_eV": "The film's conduction edge less the substrate's.", "work_of_separation_J_per_m2": "The energy to part the interface into two relaxed slabs, with the film still strained.", "shortest_distance_across_A": "The shortest distance between an atom of the substrate and one of the film.", "interface_dipole_eV": "How far joining raises the film's levels against the substrate's, from where a common vacuum level puts them."}, "search": ["the learned potential PET-MAD, with D3's dispersion, relaxed 32 placings, and has a work of separation of 1.24 J/m² for this one", "Sb₂S₃ ends, before relaxing and in one cell of its face, in S, SbS at 0.8 Å, SbS at 1.9 Å, SbS at 2.8 Å", "YNiBi ends, before relaxing and in one cell of its face, in YNiBi, YNiBi at 2.3 Å"], "other_endings": [], "bonding": "shortest distance across 2.15 Å (Ni–S, the film's atom first); contacts within 1.17 times their covalent radii and 0.7 Å of both atoms' shortest: Ni–S 2.3 per nm² at 2.15–2.32 Å, Ni–Sb 2.3 per nm² at 2.45–2.53 Å, Y–S 4.6 per nm² at 2.65–2.71 Å, Bi–S 1.2 per nm² at 2.75 Å, Bi–Sb 1.2 per nm² at 3.36 Å", "structure": {"cell_A": [[7.678, 0.0, 0.0], [0.0, 11.22, 0.0], [0.0, 0.0, 60.48]], "symbols": "S Sb S S Sb Sb S S Sb S S Sb S S Sb Sb S S Sb S S Sb S S Sb Sb S S Sb S S Sb S S Sb Sb S S Sb S S Sb S S Sb Sb S S Sb S S Sb S S Sb Sb S S Sb S S Sb S S Sb Sb S S Sb S S Sb S S Sb Sb S S Sb S Y Ni Bi Y Ni Bi Y Ni Bi Y Ni Bi Y Ni Bi Y Ni Bi Y Ni Bi Y Ni Bi Y Ni Bi Y Ni Bi Y Ni Bi Y Ni Bi Y Ni Bi Y Ni Bi Y Ni Bi Y Ni Bi Y Ni Bi Y Ni Bi Y Ni Bi Y Ni Bi Y Ni Bi Y Ni Bi Y Ni Bi Y Ni Bi Y Ni Bi Y Ni Bi Y Ni Bi Y Ni Bi Y Ni Bi Y Ni Bi", "substrate_atoms": 80, "positions_from_the_learned_potential_A": [[0.95, 2.08, 7.87], [2.87, 0.43, 8.56], [2.87, 4.95, 8.61], [0.96, 9.77, 9.69], [0.95, 3.83, 9.8], [2.87, 7.6, 10.55], [2.87, 1.31, 10.83], [0.95, 6.25, 11.58], [0.95, 10.8, 11.92], [2.87, 9.02, 12.6], [0.96, 3.47, 13.6], [2.88, 5.22, 14.25], [2.88, 0.68, 14.52], [0.96, 6.98, 15.37], [0.96, 1.95, 15.62], [2.88, 9.27, 16.27], [2.88, 4.24, 16.52], [0.96, 10.54, 17.37], [0.96, 6.0, 17.64], [2.88, 7.75, 18.29], [0.96, 2.14, 19.32], [2.88, 0.39, 19.97], [2.88, 4.93, 20.24], [0.96, 9.85, 21.09], [0.96, 3.66, 21.34], [2.88, 7.56, 21.99], [2.88, 1.37, 22.24], [0.96, 6.29, 23.09], [0.96, 10.83, 23.36], [2.88, 9.08, 24.01], [1.02, 3.47, 25.06], [2.88, 5.21, 25.6], [2.87, 0.56, 26.11], [0.93, 6.99, 26.75], [1.0, 1.97, 27.07], [3.97, 11.16, 29.54], [2.92, 4.24, 28.0], [0.6, 10.86, 29.26], [1.11, 5.82, 28.91], [2.89, 7.74, 29.41], [4.79, 2.08, 7.87], [6.71, 0.43, 8.56], [6.71, 4.95, 8.61], [4.79, 9.77, 9.69], [4.79, 3.83, 9.8], [6.71, 7.6, 10.55], [6.71, 1.31, 10.83], [4.79, 6.25, 11.58], [4.79, 10.8, 11.92], [6.71, 9.02, 12.6], [4.8, 3.47, 13.6], [6.72, 5.22, 14.25], [6.72, 0.68, 14.52], [4.8, 6.98, 15.37], [4.8, 1.95, 15.62], [6.72, 9.27, 16.27], [6.72, 4.24, 16.52], [4.8, 10.54, 17.37], [4.8, 6.0, 17.64], [6.72, 7.75, 18.29], [4.8, 2.14, 19.32], [6.72, 0.39, 19.97], [6.72, 4.93, 20.24], [4.8, 9.85, 21.09], [4.8, 3.66, 21.34], [6.72, 7.56, 21.99], [6.72, 1.37, 22.24], [4.8, 6.29, 23.09], [4.8, 10.83, 23.36], [6.72, 9.08, 24.01], [4.74, 3.49, 24.92], [6.77, 5.48, 25.75], [6.72, 0.71, 26.01], [4.88, 6.99, 26.78], [4.76, 2.05, 26.87], [6.41, 9.83, 28.14], [6.73, 4.28, 27.96], [5.46, 1.93, 30.33], [4.88, 6.12, 29.06], [6.75, 7.91, 29.82], [0.27, 3.73, 52.44], [5.32, 4.63, 52.29], [5.39, 1.9, 52.61], [4.11, 3.73, 50.21], [1.54, 4.68, 50.22], [6.67, 5.62, 50.19], [0.27, 3.73, 47.91], [5.38, 4.68, 47.91], [5.38, 1.88, 47.9], [4.11, 3.73, 45.62], [1.54, 4.68, 45.62], [6.66, 5.62, 45.62], [0.27, 3.73, 43.33], [5.38, 4.68, 43.33], [5.38, 1.88, 43.33], [4.11, 3.73, 41.05], [1.54, 4.68, 41.05], [6.66, 5.62, 41.05], [0.27, 3.73, 38.76], [5.38, 4.68, 38.76], [5.38, 1.88, 38.76], [4.1, 3.72, 36.48], [1.55, 4.7, 36.5], [6.65, 5.59, 36.5], [0.31, 3.7, 34.25], [5.37, 4.63, 34.23], [5.4, 1.89, 34.17], [4.19, 3.85, 31.74], [1.52, 4.68, 32.06], [6.72, 5.57, 32.08], [2.83, 11.21, 52.44], [0.2, 0.89, 52.29], [0.27, 9.38, 52.61], [6.67, 11.21, 50.21], [4.1, 0.94, 50.22], [1.55, 1.88, 50.19], [2.83, 11.21, 47.91], [0.26, 0.94, 47.91], [0.26, 9.36, 47.9], [6.67, 11.21, 45.62], [4.1, 0.94, 45.62], [1.54, 1.88, 45.62], [2.83, 11.21, 43.33], [0.26, 0.94, 43.33], [0.26, 9.36, 43.33], [6.67, 11.21, 41.05], [4.1, 0.94, 41.05], [1.54, 1.88, 41.05], [2.83, 11.21, 38.76], [0.26, 0.94, 38.76], [0.26, 9.36, 38.76], [6.67, 11.21, 36.44], [4.12, 0.95, 36.48], [1.53, 1.86, 36.5], [2.82, 0.05, 34.21], [0.25, 0.93, 34.1], [0.26, 9.37, 34.09], [6.95, 0.01, 31.5], [4.18, 0.95, 31.91], [1.65, 2.0, 31.89], [5.38, 7.47, 52.44], [2.76, 8.37, 52.29], [2.83, 5.64, 52.61], [1.55, 7.47, 50.21], [6.66, 8.42, 50.22], [4.11, 9.36, 50.19], [5.39, 7.47, 47.91], [2.82, 8.42, 47.91], [2.82, 5.62, 47.9], [1.55, 7.47, 45.62], [6.66, 8.42, 45.62], [4.1, 9.36, 45.62], [5.39, 7.47, 43.33], [2.82, 8.42, 43.33], [2.82, 5.62, 43.33], [1.55, 7.47, 41.05], [6.66, 8.42, 41.05], [4.1, 9.36, 41.05], [5.39, 7.47, 38.76], [2.82, 8.42, 38.76], [2.82, 5.62, 38.76], [1.54, 7.48, 36.46], [6.67, 8.43, 36.48], [4.08, 9.36, 36.48], [5.41, 7.45, 34.26], [2.79, 8.43, 34.18], [2.86, 5.64, 34.16], [1.64, 7.5, 31.74], [6.67, 8.31, 31.95], [4.27, 9.47, 32.09]], "relaxed_positions_A": [[0.95, 2.08, 7.87], [2.87, 0.43, 8.56], [2.87, 4.95, 8.61], [0.96, 9.77, 9.69], [0.95, 3.83, 9.8], [2.87, 7.6, 10.55], [2.87, 1.31, 10.83], [0.95, 6.25, 11.58], [0.95, 10.8, 11.92], [2.87, 9.02, 12.6], [0.96, 3.47, 13.6], [2.88, 5.22, 14.25], [2.88, 0.68, 14.52], [0.96, 6.98, 15.37], [0.96, 1.95, 15.62], [2.88, 9.27, 16.27], [2.88, 4.24, 16.52], [0.96, 10.54, 17.37], [0.96, 6.0, 17.64], [2.88, 7.75, 18.29], [0.96, 2.14, 19.32], [2.88, 0.39, 19.97], [2.88, 4.93, 20.24], [0.96, 9.85, 21.09], [0.96, 3.66, 21.34], [2.88, 7.56, 21.99], [2.88, 1.37, 22.24], [0.96, 6.29, 23.09], [0.96, 10.83, 23.36], [2.88, 9.08, 24.01], [1.1, 3.61, 25.13], [3.14, 5.46, 25.89], [2.98, 0.68, 25.89], [1.24, 6.82, 27.36], [1.1, 1.95, 27.01], [4.06, 11.39, 29.37], [3.11, 4.01, 28.05], [0.64, 10.9, 29.14], [1.22, 5.17, 29.25], [3.15, 8.45, 29.79], [4.79, 2.08, 7.87], [6.71, 0.43, 8.56], [6.71, 4.95, 8.61], [4.79, 9.77, 9.69], [4.79, 3.83, 9.8], [6.71, 7.6, 10.55], [6.71, 1.31, 10.83], [4.79, 6.25, 11.58], [4.79, 10.8, 11.92], [6.71, 9.02, 12.6], [4.8, 3.47, 13.6], [6.72, 5.22, 14.25], [6.72, 0.68, 14.52], [4.8, 6.98, 15.37], [4.8, 1.95, 15.62], [6.72, 9.27, 16.27], [6.72, 4.24, 16.52], [4.8, 10.54, 17.37], [4.8, 6.0, 17.64], [6.72, 7.75, 18.29], [4.8, 2.14, 19.32], [6.72, 0.39, 19.97], [6.72, 4.93, 20.24], [4.8, 9.85, 21.09], [4.8, 3.66, 21.34], [6.72, 7.56, 21.99], [6.72, 1.37, 22.24], [4.8, 6.29, 23.09], [4.8, 10.83, 23.36], [6.72, 9.08, 24.01], [5.02, 3.73, 25.05], [7.09, 5.42, 25.94], [6.84, 0.69, 25.88], [4.92, 7.1, 26.91], [4.9, 2.03, 26.8], [6.43, 9.89, 28.05], [6.83, 4.23, 28.18], [5.49, 2.03, 30.36], [4.79, 6.56, 29.31], [6.78, 8.07, 29.88], [0.13, 3.73, 52.34], [5.18, 4.64, 52.19], [5.25, 1.91, 52.51], [3.97, 3.74, 50.11], [1.4, 4.69, 50.12], [6.53, 5.63, 50.08], [0.14, 3.74, 47.8], [5.24, 4.68, 47.8], [5.24, 1.88, 47.8], [3.97, 3.74, 45.52], [1.4, 4.68, 45.52], [6.52, 5.62, 45.52], [0.14, 3.74, 43.23], [5.24, 4.68, 43.23], [5.24, 1.88, 43.23], [3.97, 3.74, 40.95], [1.4, 4.68, 40.95], [6.52, 5.62, 40.94], [0.14, 3.74, 38.66], [5.24, 4.68, 38.66], [5.24, 1.88, 38.66], [3.96, 3.72, 36.36], [1.41, 4.69, 36.37], [6.53, 5.57, 36.41], [0.17, 3.7, 34.1], [5.2, 4.61, 34.12], [5.27, 1.84, 34.06], [4.05, 3.84, 31.66], [1.38, 4.78, 31.67], [6.54, 5.62, 32.02], [2.69, 11.22, 52.34], [0.06, 0.9, 52.19], [0.13, 9.39, 52.51], [6.53, 11.22, 50.11], [3.96, 0.95, 50.12], [1.41, 1.89, 50.08], [2.69, 11.22, 47.8], [0.13, 0.94, 47.8], [0.12, 9.36, 47.8], [6.53, 11.22, 45.52], [3.96, 0.94, 45.52], [1.4, 1.88, 45.52], [2.69, 11.22, 43.23], [0.13, 0.94, 43.23], [0.12, 9.36, 43.23], [6.53, 11.22, 40.95], [3.96, 0.94, 40.95], [1.4, 1.88, 40.94], [2.69, 11.22, 38.66], [0.13, 0.94, 38.66], [0.12, 9.36, 38.66], [6.54, 11.22, 36.36], [3.96, 0.95, 36.38], [1.39, 1.88, 36.4], [2.63, 0.09, 34.11], [0.12, 0.95, 34.06], [0.11, 9.4, 34.07], [6.9, -0.02, 31.36], [4.11, 0.86, 31.81], [1.53, 2.0, 31.76], [5.25, 7.47, 52.34], [2.62, 8.38, 52.19], [2.69, 5.65, 52.51], [1.41, 7.48, 50.11], [6.52, 8.43, 50.12], [3.97, 9.37, 50.08], [5.25, 7.48, 47.8], [2.68, 8.42, 47.8], [2.68, 5.62, 47.8], [1.42, 7.48, 45.52], [6.52, 8.42, 45.52], [3.96, 9.36, 45.52], [5.25, 7.48, 43.23], [2.68, 8.42, 43.23], [2.68, 5.62, 43.23], [1.42, 7.48, 40.95], [6.52, 8.42, 40.95], [3.96, 9.36, 40.94], [5.25, 7.48, 38.66], [2.68, 8.42, 38.66], [2.68, 5.62, 38.66], [1.41, 7.48, 36.35], [6.54, 8.43, 36.41], [3.95, 9.38, 36.38], [5.26, 7.4, 34.25], [2.68, 8.45, 34.05], [2.67, 5.65, 34.0], [1.38, 7.59, 31.66], [6.5, 8.39, 31.99], [4.19, 9.47, 32.13]], "largest_force_eV_per_A": 0.062}, "notes_on_the_results": {"warnings": ["The joined cell has rearranged, moving an atom of S in Sb₂S₃ by 3.2 Å, and another search could end elsewhere.", "The crystals have begun to react or mix, and the values include that. These atoms have lost at least half of their shortest bonds to their own crystal, and are bonded to the other: 1 S of Sb₂S₃ (from Sb to Ni)."]}, "run_times": ["structure search with the learned potential PET-MAD and D3 (170 atoms): 444 s on 16 vCPUs (AMD EPYC).", "r²SCAN+rVV10 potentials and edges of a bulk crystal in our DFT code, 2 runs (3 to 20 atoms): 6 to 10 s each on 16 vCPUs (AMD EPYC).", "HSE06 band edges of a bulk crystal in our DFT code, 2 runs (3 to 20 atoms): 12 to 18 s each on 16 vCPUs (AMD EPYC).", "r²SCAN+rVV10 relaxation of a slab in our DFT code, 3 runs (80 to 170 atoms): 48 to 1,703 s each on 16 vCPUs (AMD EPYC).", "r²SCAN+rVV10 single point of a slab in our DFT code, 3 runs (80 to 170 atoms): 85 to 429 s each on 16 vCPUs (AMD EPYC, Intel Xeon)."]}